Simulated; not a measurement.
{"series": "Adsorption of the hydrides of C, N, O and F on AlN(0001), with NH₂ on three in four of the top Al atoms and NH₃ on the rest", "what_changes": "the element", "about": "These values are gathered from the members' own records, and the series may have further members that aren't given here. A pair of members is compared in the methods that have both. The methods disagree on it if two put it in opposite orders, each by more than any stated margin, and it's otherwise too close to tell if one is within that margin. Signs are counted likewise. A percentage is null where the mean size is within the margin. Agreement between methods doesn't show that they're right.", "quantities": [{"quantity": "adsorption energy, in eV", "methods_and_checks": ["Plane-wave PAW DFT, with one adsorbate in a periodic slab's cell. A learned potential proposed the poses, r²SCAN+rVV10 relaxed the best, and the other functionals took its lowest structure, which they relaxed again on metals and left as it was elsewhere, so another form may be lower in them. Each value is for the lowest structure found in which the adsorbate stays whole, counted from the clean slab and the free adsorbate, and is negative for binding. A member that reacted in every start, or in effect in its lowest structure, is missing. Reactions weren't searched for and no barrier was calculated, so a member with no remark on a lower product may be only metastable too. Members can also differ in their cell, as each one's coverage shows, and unlike surfaces in their slab's thickness and in how fully they're ended."], "members": [{"member": "NH3", "note": "1.0 per nm²; hydrogen-bonded; its class is unchecked against measurements", "r²SCAN+rVV10": -0.26, "rev-vdW-DF2": -0.24, "RPBE-D3": -0.22, "HSE06-D3": -0.25, "ωB97M-V": -0.24}, {"member": "H2O", "note": "1.0 per nm²; hydrogen-bonded; its class is unchecked against measurements", "r²SCAN+rVV10": -0.36, "rev-vdW-DF2": -0.31, "RPBE-D3": -0.32, "HSE06-D3": -0.33, "ωB97M-V": -0.32}, {"member": "HF", "note": "1.0 per nm²; hydrogen-bonded; the search also met a lower product of a reaction, at -1.66 eV in r²SCAN+rVV10; its class is unchecked against measurements", "r²SCAN+rVV10": -0.48, "rev-vdW-DF2": -0.4, "RPBE-D3": -0.4, "HSE06-D3": -0.41, "ωB97M-V": -0.34}], "agreement": {"margin": 0.05, "all methods": {"on_each_member's_sign": {"agree": 3, "disagree": 0}, "on_each_pair's_order": {"agree": 2, "disagree": 0, "too_close_to_tell": 1}}, "rev-vdW-DF2 against r²SCAN+rVV10": {"on_each_member's_sign": {"agree": 3, "disagree": 0}, "on_each_pair's_order": {"agree": 3, "disagree": 0}, "mean_difference": 0.05, "mean_absolute_difference_as_percent_of_the_mean_size": 13.6, "mean_absolute_difference_in_changes_between_members_as_percent_of_their_mean_size": 27.3}, "RPBE-D3 against r²SCAN+rVV10": {"on_each_member's_sign": {"agree": 3, "disagree": 0}, "on_each_pair's_order": {"agree": 3, "disagree": 0}, "mean_difference": 0.0533, "mean_absolute_difference_as_percent_of_the_mean_size": 14.5, "mean_absolute_difference_in_changes_between_members_as_percent_of_their_mean_size": 18.2}, "HSE06-D3 against r²SCAN+rVV10": {"on_each_member's_sign": {"agree": 3, "disagree": 0}, "on_each_pair's_order": {"agree": 3, "disagree": 0}, "mean_difference": 0.0367, "mean_absolute_difference_as_percent_of_the_mean_size": 10.0, "mean_absolute_difference_in_changes_between_members_as_percent_of_their_mean_size": 27.3}, "ωB97M-V against r²SCAN+rVV10": {"on_each_member's_sign": {"agree": 3, "disagree": 0}, "on_each_pair's_order": {"agree": 2, "disagree": 0, "too_close_to_tell": 1}, "mean_difference": 0.0667, "mean_absolute_difference_as_percent_of_the_mean_size": 18.2, "mean_absolute_difference_in_changes_between_members_as_percent_of_their_mean_size": 54.5}}}]}